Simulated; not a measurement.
{"property": "nucleation of a metal on a surface: a small cluster, flat against heaped", "metal": "Pt", "atoms": 3, "substrate": "bare AlN(10-10)", "series": ["Pt clusters on bare AlN(10-10), by the number of atoms", "Clusters of 3 atoms on bare AlN(10-10), by the metal", "Clusters of 3 Pt atoms, by the substrate"], "slab": "The slab was cut from the bulk crystal, with 4 bilayers and a bare, relaxed back. The lowest 2 are held. Its cell has 96 atoms.", "method": "Plane-wave PAW DFT, with a dipole correction, a 2×2 k-mesh and 0.03 eV of Gaussian smearing, from which the energies are extrapolated to none. r²SCAN+rVV10 (cutoff 570 eV) chose the structures. PBEsol (510 eV) and rev-vdW-DF2 (510 eV) relaxed those again wherever they give a value, with no wider search. All are on r²SCAN+rVV10's lattice. In the DFT code each final energy had a search for lower electronic states with collinear spins, which doesn't try every magnetic order. There is no spin–orbit, zero-point or thermal term, and no vibrations were calculated. The free atom is in each method's lowest state, which needn't be the real atom's.", "search": "The learned potentials PET-MAD-S v1.6.0 and PET-OMat-S v1.0.0 (with D3) and a third one relaxed 390 random, grown and altered starts, and any that split or came within 4.3 Å of its periodic image was dropped. r²SCAN+rVV10 at 450 eV on a 1×1 k-mesh shifted off Γ began to relax 16 of their low structures, and went on with 3, of which 2 had the full settings. A potential also chose some of the relaxations' steps, but every structure here ends on DFT's own forces (at most 0.06 eV/Å, or 0.08 in the other relaxed methods).", "definitions": "A cluster is heaped if an atom sits on top of others, or stands over 1.2 Å above one and clearly further from the slab, so an upright one counts. Any other is called flat, and can be tilted, puckered or even three-dimensional. Either may be a saddle. One under which a bond of the slab has parted counts apart, as reacted. Reactions, alloying and defects weren't searched for. But for their difference, the energies are of the lower of flat and heaped, and a positive binding is a gain.", "known_errors": "This method missed our own marks against measurements. In r²SCAN+rVV10, dimers' binding on metals had a median error of 47% (0.09 eV; always guessing the measured median gives 34%), too strong in 6 of 14, with the right sign in 10 of 11 changes over 0.1 eV. Lone atoms' binding, nearly all on metals, had a median error of 26% (0.53 eV; always guessing the measured median gives 15%), too strong in 21 of 26, with the right sign in 48 of 62 changes over 0.1 eV. Whether the flat cluster of six is the lower gave the observed wetting in 50 of 59 pairs, and wrongly said 'wets' in 9 and 'does not wet' in 0, while guessing that metals alone are wetted gets 50. No nitride, silica or passivated face was among these. A search of twice the effort from another seed, on 25 random pairs of this sort, ended over 0.1 eV lower for 8 of 129 structures and as much higher for 1 (by at most 1.2 eV, or 11% of that one's binding against free atoms). It found 6 forms that the first hadn't, and missed 3. With a denser mesh (and a metal one layer thicker) or a wider sheet, the binding per atom of 12 clusters of four against free atoms moved by at most 0.09 eV (2%). Heaped less flat moved by at most 0.11 eV (10% of its mean size), but for one case whose new search missed the lowest heap, by 2.0 eV.", "doubts": ["Some of these results are doubtful; see the notes after them."], "energies_eV": {"heaped less flat, for the whole cluster (positive if flat is lower)": {"r²SCAN+rVV10": 0.86, "PBEsol": 0.83, "rev-vdW-DF2": 0.84}, "binding per atom, against lone adatoms": {"r²SCAN+rVV10": 0.55, "PBEsol": 0.57, "rev-vdW-DF2": 0.47}, "binding of the last atom, against a lone adatom": {"r²SCAN+rVV10": 1.03, "PBEsol": 1.16, "rev-vdW-DF2": 1.01}, "energy per atom over the bulk metal": {"r²SCAN+rVV10": 1.33, "PBEsol": 1.38, "rev-vdW-DF2": 1.22}, "binding per atom, against free atoms": {"r²SCAN+rVV10": 4.78, "PBEsol": 5.04, "rev-vdW-DF2": 4.68}}, "agreement_on_the_sign": {"heaped less flat, for the whole cluster (positive if flat is lower)": "all 3 methods agree", "binding per atom, against lone adatoms": "all 3 methods agree"}, "structures_in_r²SCAN+rVV10": {"surface_cell_ang": [[10.56, 0.0], [-4.69, 8.77]], "flat": {"shape": "a line", "raised_atoms": 0, "distances_between_neighbours_ang": [2.59, 2.59], "each_atom's_nearest_in_the_slab_ang": ["N 2.05", "N 2.19, Al 2.46", "N 2.05"], "heights_over_the_clean_slab's_highest_atom_but_H_ang": [1.63, 1.68, 1.63], "largest_move_of_a_slab_atom_but_H_ang": 0.27, "bader_charge_e": -1.15, "atoms'_Hirshfeld_moments_muB": [-0.4, -0.7, -0.4], "moment_of_the_cell_muB": -2.0, "highest_filled_and_lowest_empty_level_on_the_mesh_from_the_vacuum_eV": [-5.01, -4.21], "binding_within_the_cluster_lifted_off_and_frozen_eV": 5.63, "binding_of_that_frozen_cluster_to_the_slab_eV": 8.72, "distance_to_its_periodic_image_ang": 6.5, "atoms_from_its_middle_ang": ["Pt -2.26 -1.26 -0.02", "Pt -0.04 0.08 0.03", "Pt 2.30 1.18 -0.02"], "nearest_slab_atoms_ang": ["N 3.32 0.36 -1.59", "N -2.15 -2.56 -1.59", "N 0.61 -1.14 -1.67", "Al -0.89 1.66 -1.65", "Al -3.55 0.20 -1.61", "Al 1.81 3.06 -1.61", "Al -1.08 -1.26 -2.49", "Al 1.65 0.20 -2.49", "N -1.95 0.38 -2.58", "N 0.76 1.83 -2.58", "Al 4.48 1.63 -2.40", "Al -3.85 -2.82 -2.40"]}, "heaped": {"shape": "planar", "raised_atoms": 1, "distances_between_neighbours_ang": [2.42, 2.47], "each_atom's_nearest_in_the_slab_ang": ["N 2.21, Al 2.44, N 2.44", "N 2.07", "Al 3.28"], "heights_over_the_clean_slab's_highest_atom_but_H_ang": [1.64, 1.67, 3.32], "largest_move_of_a_slab_atom_but_H_ang": 0.31, "bader_charge_e": -0.85, "atoms'_Hirshfeld_moments_muB": [0.6, 0.4, 0.7], "moment_of_the_cell_muB": 2.0, "highest_filled_and_lowest_empty_level_on_the_mesh_from_the_vacuum_eV": [-5.06, -4.47], "binding_within_the_cluster_lifted_off_and_frozen_eV": 6.19, "binding_of_that_frozen_cluster_to_the_slab_eV": 7.3, "distance_to_its_periodic_image_ang": 7.1, "atoms_from_its_middle_ang": ["Pt 0.17 1.74 -0.57", "Pt 0.12 -1.73 -0.54", "Pt -0.29 -0.01 1.11"], "nearest_slab_atoms_ang": ["N 0.66 -2.93 -2.14", "N 0.99 2.94 -2.24", "Al -0.74 -0.16 -2.14", "Al 1.84 1.29 -2.28", "N -1.62 1.48 -2.21", "Al -0.61 2.73 -3.09", "Al 1.76 -1.62 -3.01", "Al -1.04 -3.10 -2.97", "N 0.86 0.00 -3.16", "N -1.88 -1.42 -3.06"]}}, "lone_adatom": {"binding_against_the_free_atom_eV": {"r²SCAN+rVV10": 4.23, "PBEsol": 4.47, "rev-vdW-DF2": 4.21}, "in_r²SCAN+rVV10": {"each_atom's_nearest_in_the_slab_ang": ["N 1.98"], "heights_over_the_clean_slab's_highest_atom_but_H_ang": [1.61], "largest_move_of_a_slab_atom_but_H_ang": 0.26, "bader_charge_e": -0.45, "atoms'_Hirshfeld_moments_muB": [0.0], "moment_of_the_cell_muB": 0.0, "highest_filled_and_lowest_empty_level_on_the_mesh_from_the_vacuum_eV": [-5.36, -3.43]}}, "free_atom's_unpaired_electrons": {"r²SCAN+rVV10": 2.0, "PBEsol": 2.0, "rev-vdW-DF2": 2.0, "HSE06+D3(BJ)": 2.0}, "bulk_metal_cohesive_energy_eV": {"r²SCAN+rVV10": 6.11, "PBEsol": 6.41, "rev-vdW-DF2": 5.9}, "clean_slab_in_r²SCAN+rVV10": {"band_edges_from_the_vacuum_on_a_2x2_mesh_through_Gamma_eV": [-5.83, -2.68]}, "other_runs": "Those of the lone adatom, the clean slab and the other references are in this pair's record of two atoms, and each smaller cluster's in its own.", "notes_on_the_results": {"doubts": ["The program questioned the state or energy of the free atom in PBEsol (fractionally_occupied_shell) and the free atom in rev-vdW-DF2 (fractionally_occupied_shell)."]}, "run_times": ["relaxations with a learned potential, and not DFT, 4 runs (99 atoms): 1 to 16 s each on one shared H100.", "search for a cluster's structures on the learned potential PET-MAD-S v1.6.0 (99 atoms): 671 s on 8 vCPUs (AMD EPYC).", "search for a cluster's structures on the learned potential PET-OMat-S v1.0.0 (99 atoms): 379 s on 8 vCPUs (AMD EPYC).", "r²SCAN+rVV10 points of a first look at a cluster, in the DFT code, 9 runs (99 atoms): 60 to 275 s each on 8 vCPUs (AMD EPYC, AMD EPYC 9755, Intel Xeon).", "r²SCAN+rVV10 points of a first look at a cluster (first steps chosen on PET-MAD-S v1.6.0, corrected to them), in the DFT code, 4 runs (99 atoms): 74 to 120 s each on 8 vCPUs (AMD EPYC).", "r²SCAN+rVV10 points of a first look at a cluster (first steps chosen on PET-OMat-S v1.0.0, corrected to them), in the DFT code, 3 runs (99 atoms): 98 to 299 s each on 8 vCPUs (AMD EPYC, Intel Xeon).", "r²SCAN+rVV10 points that relax a cluster (first steps chosen on PET-MAD-S v1.6.0, corrected to them), in the DFT code, 2 runs (99 atoms): 106 to 218 s each on 8 vCPUs (AMD EPYC, Intel Xeon).", "r²SCAN+rVV10 points that relax a cluster, in the DFT code (99 atoms): 37 s on 8 vCPUs (AMD EPYC).", "r²SCAN+rVV10 points that relax a cluster, with the search for lower states (first steps chosen on PET-MAD-S v1.6.0, corrected to them), in the DFT code, 2 runs (99 atoms): 328 to 484 s each on 16 vCPUs (AMD EPYC).", "PBEsol points that relax a cluster, with the search for lower states (first steps chosen on PET-MAD-S v1.6.0, corrected to them), in the DFT code, 2 runs (99 atoms): 202 to 672 s each on 16 vCPUs (AMD EPYC, Intel Xeon).", "rev-vdW-DF2 points that relax a cluster, with the search for lower states (first steps chosen on PET-MAD-S v1.6.0, corrected to them), in the DFT code, 2 runs (99 atoms): 190 to 350 s each on 16 vCPUs (AMD EPYC, AMD EPYC 9755).", "r²SCAN+rVV10 single points of a cluster lifted off its slab, with the search for lower states, in the DFT code, 2 runs (3 atoms): 229 to 514 s each on 8 vCPUs (AMD EPYC, Intel Xeon)."]}